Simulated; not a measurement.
{"material": "P-62m TaN(10-10) on C2/m Sc₂Si₂O₇(110)", "family": "metals on semiconductors and insulators", "design": {"substrate": "Sc2Si2O7", "film": "TaN", "fit": 1}, "method": "One abrupt interface between two stoichiometric slabs in vacuum, at 0 K, with the film strained to the substrate. Indices are on the axes of each space group's standard setting. Each crystal was relaxed beforehand in r²SCAN+rVV10 in VASP. The learned potential PET-MAD ranked its faces and endings, and with D3 chose the arrangement, and but for magnetic metals and some other magnets set the film's thinning and inner displacements and each slab's far face, which DFT holds as they are. r²SCAN+rVV10 in our DFT code (PAW, 480 eV, dipole correction) relaxed up to 6 Å on each side of the interface, and the same atoms of each slab alone, for up to three pairs of endings. The values are those of the pair with the highest work of separation less the cost of its two cuts, which is the potential's less what the bare slabs gain in DFT. Band edges are those of the unstrained bulk crystals in HSE06, plus any spin–orbit shift from r²SCAN in VASP, lined up by the atoms' potentials in each slab's middle, and followed to the interface along any field there.", "check_against_measurements": {"summary": "The barriers were compared with published measurements on 249 pairs, whatever face was measured and with a pair's two barriers related by its measured gap, and were 0.45 eV off for electrons and 0.53 for holes (root mean square), with the largest misses on wide gaps. Their differences between two substrates under one metal beat predicting none, though for electrons only narrowly without the gaps of over 5 eV, but those between two metals on one substrate didn't: they were 0.44 eV off against 0.38, though 70% of those measured at 0.2 eV or more had the right sign. The works were compared with those of 62 pairs, mostly from liquid drops on ceramics or glass and then raised by 28% (the median by which the solid metals' calculated surface energies exceed their liquids' measured surface tensions), and were 0.76 J/m² too high on average, most of all on nitrides, SiC and diamond, and their differences were worse than predicting none (1.04 against 0.54 J/m²). The dipole is unchecked. Where two metals' barriers were calculated to differ by 0.65 eV or more, the measured difference was typically a third of that, so a ranking of metals is the calculation's, and may not hold in real contacts. The 25 electron barriers that were calculated at 0.6 eV or less, with 1.5 eV or more for holes, were 0.5 eV too low on average. About a fifth of the library was added after this comparison: most of its magnets, ordered alloys and semimetals, every crystal of over 24 atoms, and those with Pr, Nd or a noble gas. Eleven electron barriers with those metals, seven of them Cr's, were then 0.77 eV off, or 0.43 without Cr on BN, which was 2.2 eV too low. Three more were stopped unfinished.", "properties": {"electron barrier": {"bar": "missed, with an error in a change of substrate of 0.63 eV, against a bar of 0.40 and 1.31 for predicting no change", "least_change_taken_as_resolved": "0.65 eV"}, "hole barrier": {"bar": "missed, with an error in a change of substrate of 0.80 eV, against a bar of 0.40 and 1.71 for predicting no change", "least_change_taken_as_resolved": "0.8 eV"}}, "failed": {"a barrier's change between two metals on one substrate": "an error of 0.44 eV, against a bar of 0.40 and 0.38 for predicting no change", "work of separation": "an error in a change of 1.04 J/m², against a bar of 0.45 and 0.54 for predicting no change"}}, "known_limit": "Against measurements of liquid metals on crystals with a gap, this method's works of separation did worse than predicting no change. They are those of ideal, clean faces, and can be many times the measured ones, above all on diamond, SiC and nitrides.", "warnings": ["Nothing tests how far the two crystals would react in time, or whether this interface could be grown. Other faces, endings or oxygen contents can give very different values."], "caution": "Some of these results are doubtful; see the notes after them.", "substrate": {"formula": "Sc2Si2O7", "space_group": "C2/m", "lattice_lengths_A": [6.513, 8.496, 4.681], "face": "(110)", "cells_in_the_ending": 1, "outer_planes_before_relaxing": "O₂, Sc at 0.4 Å, Si at 0.9 Å, O at 1.6 Å", "on_the_relaxed_bare_face": "each element's outermost atom lies at a depth of 0.0 Å for O, 0.7 Å for Sc and 0.9 Å for Si", "hse06_gap_eV": 6.39, "r2scan_rvv10_gap_without_spin_orbit_coupling_eV": 4.94, "spin_orbit_coupling_included": false, "bare_ionisation_energy_eV": 8.66, "bare_electron_affinity_eV": 2.27}, "film": {"formula": "TaN", "space_group": "P-62m", "lattice_lengths_A": [5.193, 5.193, 2.905], "face": "(10-10)", "cells_in_the_ending": 1, "outer_planes_before_relaxing": "TaN, TaN at 1.6 Å, TaN at 2.9 Å", "on_the_relaxed_bare_face": "each element's outermost atom lies at a depth of 0.0 Å for Ta and 0.1 Å for N", "note": "The lattice lengths are the unstrained crystal's, and the bare levels the strained film's.", "bare_work_function_eV": 3.95}, "fit": "5 cells of TaN(10-10) on 3 of Sc₂Si₂O₇(110), with [1-216] along [1-1-2], in 74.5 Å² and 222 atoms; the film is strained by +2.9% and −4.0% in the plane and +0.1% along its normal", "values": {"electron_barrier_eV": 1.58, "hole_barrier_eV": 4.81, "work_of_separation_J_per_m2": 2.65, "shortest_distance_across_A": 2.0, "interface_dipole_eV": 0.1}, "standard_errors": {}, "definitions": {"electron_barrier_eV": "The substrate's conduction edge less the Fermi level.", "hole_barrier_eV": "The Fermi level less the substrate's valence edge.", "work_of_separation_J_per_m2": "The energy to part the interface into two relaxed slabs, with the film still strained.", "shortest_distance_across_A": "The shortest distance between an atom of the substrate and one of the film.", "interface_dipole_eV": "How far joining raises the film's levels against the substrate's, from where a common vacuum level puts them."}, "search": ["the learned potential PET-MAD, with D3's dispersion, relaxed 48 placings of 3 pairs of endings, and has a work of separation of 2.66 J/m² for this one", "Sc₂Si₂O₇ ends, before relaxing and in one cell of its face, in O₂, Sc at 0.4 Å, Si at 0.9 Å, O at 1.6 Å", "TaN ends, before relaxing and in one cell of its face, in TaN, TaN at 1.6 Å, TaN at 2.9 Å"], "other_endings": ["in the same DFT with TaN ending in TaN, TaN at 1.8 Å, which ranks 0.18 J/m² behind: electron barrier 1.98 eV, hole barrier 4.41 eV, dipole +0.63 eV and work of separation 2.46 J/m², with a bare work function of 4.88 eV for TaN and Ta–O nearest across (its joined cell's furthest atom, of O, moved 0.97 Å)", "in the same DFT with TaN ending in TaN, TaN at 1.4 Å, TaN at 3.0 Å, which ranks 0.75 J/m² behind: electron barrier 1.77 eV, hole barrier 4.62 eV, dipole +0.78 eV and work of separation 1.81 J/m², with a bare work function of 4.82 eV for TaN and Ta–O nearest across (its joined cell's furthest atom, of O, moved 0.65 Å)"], "bonding": "shortest distance across 2.00 Å (Ta–O, the film's atom first); contacts within 1.17 times their covalent radii and 0.7 Å of both atoms' shortest: Ta–O 10.7 per nm² at 2.00–2.60 Å, N–Sc 8.1 per nm² at 2.07–2.57 Å, Ta–Si 1.3 per nm² at 2.81 Å", "structure": {"cell_A": [[-5.398, 5.304, 0.0], [-8.645, -5.304, 0.0], [0.0, 0.0, 46.08]], "symbols": "O O Sc Si O O O Si Sc O O O O Sc Si O O O Si Sc O O O O Sc Si O O O Si Sc O O O O Sc Si O O O Si Sc O O O O Sc Si O O O Si Sc O O O O Sc Si O O O Si Sc O O O O Sc Si O O O Si Sc O O O O Sc Si O O O Si Sc O O O O Sc Si O O O Si Sc O O O O Sc Si O O O Si Sc O O O O Sc Si O O O Si Sc O O O O Sc Si O O O Si Sc O O Ta N N Ta Ta N Ta N N Ta Ta N Ta N N Ta Ta N Ta N N Ta Ta N Ta N N Ta Ta N Ta N N Ta Ta N Ta N N Ta Ta N Ta N N Ta Ta N Ta N N Ta Ta N Ta N N Ta Ta N Ta N N Ta Ta N Ta N N Ta Ta N Ta N N Ta Ta N Ta N N Ta Ta N Ta N N Ta Ta N", "substrate_atoms": 132, "positions_from_the_learned_potential_A": [[-6.74, 0.29, 6.93], [-9.76, 2.59, 6.7], [-2.94, -1.47, 7.37], [-5.98, 1.57, 7.58], [-7.08, 2.56, 8.35], [-5.01, 1.01, 8.78], [-3.58, -1.16, 9.23], [-4.47, 0.02, 9.92], [-7.57, 2.89, 10.36], [-6.45, 4.66, 10.71], [-8.23, 0.98, 10.88], [-6.17, 2.13, 11.86], [-3.3, -1.5, 11.86], [-6.83, 0.2, 12.29], [-5.24, 3.16, 12.72], [-6.17, 4.28, 13.46], [-9.17, 2.3, 13.86], [-7.49, 0.33, 14.26], [-8.42, 1.45, 15.0], [-6.83, 4.41, 15.44], [-4.96, 0.81, 15.87], [-7.49, 2.48, 15.87], [-5.45, 3.63, 16.94], [-2.59, -0.0, 16.94], [-6.11, 1.7, 17.38], [-3.81, -0.65, 17.81], [-9.42, 0.47, 18.55], [-3.06, -1.5, 18.95], [-6.78, 1.83, 19.35], [-7.7, 2.95, 20.09], [-5.4, 0.61, 20.52], [-8.9, 2.32, 21.0], [-6.75, 3.99, 20.88], [-3.94, -0.27, 22.15], [-6.52, 1.52, 22.06], [-5.48, 3.29, 22.35], [-7.75, 0.82, 22.89], [-8.54, 1.91, 23.78], [-1.65, -0.78, 23.46], [-5.4, 3.02, 24.55], [-6.51, 4.13, 24.94], [-9.24, 2.27, 25.9], [-2.4, -1.46, 25.88], [-5.35, 0.01, 25.8], [-2.05, 0.29, 6.93], [-5.08, 2.59, 6.7], [-12.3, -1.47, 7.37], [-9.94, -3.74, 7.58], [-11.05, -2.75, 8.35], [-8.98, -4.29, 8.78], [-4.29, 4.14, 9.23], [-13.83, 0.02, 9.92], [-11.53, -2.42, 10.36], [-10.41, -0.65, 10.71], [-3.55, 0.98, 10.88], [-10.13, -3.17, 11.86], [-4.02, 3.8, 11.86], [-2.15, 0.2, 12.29], [-9.2, -2.15, 12.72], [-10.13, -1.03, 13.46], [-4.49, 2.3, 13.86], [-2.81, 0.33, 14.26], [-3.74, 1.45, 15.0], [-10.8, -0.89, 15.44], [-8.92, -4.5, 15.87], [-2.81, 2.48, 15.87], [-9.42, -1.67, 16.94], [-11.95, -0.0, 16.94], [-10.08, -3.6, 17.38], [-13.17, -0.65, 17.81], [-4.74, 0.47, 18.55], [-12.42, -1.5, 18.95], [-2.1, 1.83, 19.35], [-3.02, 2.95, 20.09], [-0.72, 0.61, 20.52], [-4.22, 2.33, 21.04], [-10.74, -1.34, 20.97], [-13.38, -0.12, 21.92], [-1.82, 1.42, 22.09], [-9.36, -2.1, 22.44], [-2.73, 0.43, 22.98], [-3.19, 1.12, 24.33], [-11.96, -0.1, 23.94], [-10.15, -1.96, 24.41], [-10.96, -0.71, 24.98], [-3.96, 2.03, 25.86], [-11.92, -1.19, 26.26], [-0.44, 0.07, 25.77], [-11.42, 0.29, 6.93], [-9.04, -2.71, 6.7], [-7.62, -1.47, 7.37], [-10.66, 1.57, 7.58], [-6.37, -2.75, 8.35], [-9.69, 1.01, 8.78], [-8.26, -1.16, 9.23], [-9.15, 0.02, 9.92], [-6.85, -2.42, 10.36], [-5.73, -0.65, 10.71], [-7.51, -4.33, 10.88], [-5.45, -3.17, 11.86], [-7.99, -1.5, 11.86], [-11.51, 0.2, 12.29], [-4.52, -2.15, 12.72], [-5.45, -1.03, 13.46], [-8.45, -3.0, 13.86], [-12.17, 0.33, 14.26], [-7.7, -3.85, 15.0], [-6.11, -0.89, 15.44], [-9.64, 0.81, 15.87], [-6.78, -2.83, 15.87], [-4.74, -1.67, 16.94], [-7.27, -0.0, 16.94], [-10.8, 1.7, 17.38], [-8.49, -0.65, 17.81], [-8.7, -4.83, 18.55], [-7.74, -1.5, 18.95], [-6.06, -3.47, 19.35], [-6.99, -2.35, 20.09], [-10.08, 0.61, 20.52], [-8.19, -2.98, 21.0], [-6.03, -1.33, 20.96], [-8.76, -0.14, 22.02], [-11.23, 1.5, 22.1], [-4.65, -2.17, 22.52], [-7.16, -4.37, 22.85], [-8.06, -3.31, 23.7], [-6.94, -0.33, 23.71], [-5.34, -2.22, 24.54], [-6.31, -1.02, 25.0], [-8.92, -3.1, 25.76], [-7.6, -1.38, 25.94], [-9.91, 0.28, 25.71], [-9.28, -0.12, 39.38], [-7.84, 1.37, 39.37], [-2.3, -1.34, 38.42], [-9.18, 2.35, 38.08], [-7.89, -0.34, 36.56], [-7.8, 1.72, 36.59], [-9.18, 2.3, 35.08], [-2.32, -1.39, 34.82], [-7.82, 1.26, 33.83], [-3.68, -0.36, 33.58], [-7.77, 2.31, 32.08], [-2.28, -0.95, 32.07], [-9.3, -0.36, 30.56], [-7.82, 1.26, 30.34], [-2.3, -1.37, 29.3], [-9.17, 2.32, 29.08], [-7.88, -0.29, 27.66], [-7.84, 1.68, 27.57], [-12.08, -0.12, 39.38], [-10.64, 1.37, 39.37], [-5.11, -1.34, 38.42], [-6.6, -2.95, 38.08], [-10.7, -0.34, 36.56], [-10.61, 1.72, 36.59], [-6.59, -3.01, 35.08], [-5.12, -1.39, 34.82], [-10.63, 1.26, 33.83], [-6.49, -0.36, 33.58], [-5.19, -2.99, 32.09], [-5.09, -0.95, 32.08], [-12.1, -0.35, 30.56], [-10.63, 1.27, 30.35], [-5.13, -1.38, 29.38], [-6.59, -3.01, 29.08], [-10.65, -0.07, 27.69], [-10.58, 1.93, 27.61], [-0.85, -0.12, 39.38], [-8.06, -3.94, 39.37], [-7.92, -1.34, 38.42], [-9.4, -2.95, 38.08], [-13.5, -0.34, 36.56], [-8.02, -3.58, 36.59], [-9.4, -3.01, 35.08], [-7.93, -1.39, 34.82], [-8.04, -4.05, 33.83], [-9.29, -0.36, 33.58], [-8.0, -3.0, 32.08], [-7.91, -0.96, 32.07], [-0.86, -0.35, 30.55], [-8.05, -4.03, 30.34], [-7.93, -1.4, 29.33], [-9.41, -3.02, 29.0], [-13.44, -0.24, 27.64], [-7.99, -3.57, 27.6], [-3.66, -0.12, 39.38], [-2.22, 1.37, 39.37], [-10.73, -1.34, 38.42], [-3.57, 2.35, 38.08], [-2.27, -0.34, 36.56], [-2.18, 1.72, 36.59], [-3.57, 2.3, 35.08], [-10.74, -1.39, 34.82], [-2.21, 1.26, 33.83], [-12.1, -0.36, 33.58], [-10.8, -3.0, 32.08], [-10.71, -0.96, 32.07], [-3.67, -0.34, 30.57], [-2.19, 1.27, 30.32], [-10.74, -1.37, 29.28], [-3.54, 2.28, 29.07], [-2.26, -0.27, 27.58], [-2.2, 1.75, 27.42], [-6.47, -0.12, 39.38], [-5.03, 1.37, 39.37], [-4.89, 3.96, 38.42], [-6.38, 2.35, 38.08], [-5.08, -0.34, 36.56], [-4.99, 1.72, 36.59], [-6.37, 2.3, 35.08], [-4.9, 3.91, 34.82], [-5.01, 1.26, 33.83], [-0.87, -0.36, 33.58], [-4.96, 2.31, 32.08], [-4.88, 4.35, 32.07], [-6.49, -0.35, 30.58], [-5.01, 1.27, 30.34], [-4.88, 3.92, 29.32], [-6.39, 2.29, 29.05], [-5.06, -0.14, 27.75], [-4.98, 1.86, 27.65]], "relaxed_positions_A": [[-6.74, 0.29, 6.93], [-9.76, 2.59, 6.7], [-2.94, -1.47, 7.37], [-5.98, 1.57, 7.58], [-7.08, 2.56, 8.35], [-5.01, 1.01, 8.78], [-3.58, -1.16, 9.23], [-4.47, 0.02, 9.92], [-7.57, 2.89, 10.36], [-6.45, 4.66, 10.71], [-8.23, 0.98, 10.88], [-6.17, 2.13, 11.86], [-3.3, -1.5, 11.86], [-6.83, 0.2, 12.29], [-5.24, 3.16, 12.72], [-6.17, 4.28, 13.46], [-9.17, 2.3, 13.86], [-7.49, 0.33, 14.26], [-8.42, 1.45, 15.0], [-6.83, 4.41, 15.44], [-4.96, 0.81, 15.87], [-7.49, 2.48, 15.87], [-5.45, 3.63, 16.94], [-2.59, -0.0, 16.94], [-6.11, 1.7, 17.38], [-3.81, -0.65, 17.81], [-9.42, 0.47, 18.55], [-3.06, -1.5, 18.95], [-6.78, 1.83, 19.35], [-7.7, 2.95, 20.09], [-5.4, 0.61, 20.52], [-8.9, 2.31, 20.98], [-6.75, 3.99, 20.87], [-3.93, -0.28, 22.14], [-6.53, 1.52, 22.03], [-5.48, 3.29, 22.38], [-7.75, 0.81, 22.87], [-8.56, 1.91, 23.74], [-1.64, -0.76, 23.44], [-5.44, 3.01, 24.54], [-6.53, 4.13, 24.95], [-9.26, 2.24, 25.95], [-2.43, -1.49, 25.85], [-5.43, 0.06, 25.81], [-2.05, 0.29, 6.93], [-5.08, 2.59, 6.7], [-12.3, -1.47, 7.37], [-9.94, -3.74, 7.58], [-11.05, -2.75, 8.35], [-8.98, -4.29, 8.78], [-4.29, 4.14, 9.23], [-13.83, 0.02, 9.92], [-11.53, -2.42, 10.36], [-10.41, -0.65, 10.71], [-3.55, 0.98, 10.88], [-10.13, -3.17, 11.86], [-4.02, 3.8, 11.86], [-2.15, 0.2, 12.29], [-9.2, -2.15, 12.72], [-10.13, -1.03, 13.46], [-4.49, 2.3, 13.86], [-2.81, 0.33, 14.26], [-3.74, 1.45, 15.0], [-10.8, -0.89, 15.44], [-8.92, -4.5, 15.87], [-2.81, 2.48, 15.87], [-9.42, -1.67, 16.94], [-11.95, -0.0, 16.94], [-10.08, -3.6, 17.38], [-13.17, -0.65, 17.81], [-4.74, 0.47, 18.55], [-12.42, -1.5, 18.95], [-2.1, 1.83, 19.35], [-3.02, 2.95, 20.09], [-0.72, 0.61, 20.52], [-4.23, 2.32, 21.02], [-10.72, -1.34, 20.95], [-13.37, -0.13, 21.88], [-1.82, 1.43, 22.06], [-9.35, -2.12, 22.47], [-2.73, 0.44, 22.98], [-3.18, 1.13, 24.33], [-11.88, -0.13, 23.86], [-10.12, -1.98, 24.41], [-10.94, -0.72, 24.96], [-4.02, 1.99, 25.88], [-11.96, -1.19, 26.18], [-0.46, 0.07, 25.79], [-11.42, 0.29, 6.93], [-9.04, -2.71, 6.7], [-7.62, -1.47, 7.37], [-10.66, 1.57, 7.58], [-6.37, -2.75, 8.35], [-9.69, 1.01, 8.78], [-8.26, -1.16, 9.23], [-9.15, 0.02, 9.92], [-6.85, -2.42, 10.36], [-5.73, -0.65, 10.71], [-7.51, -4.33, 10.88], [-5.45, -3.17, 11.86], [-7.99, -1.5, 11.86], [-11.51, 0.2, 12.29], [-4.52, -2.15, 12.72], [-5.45, -1.03, 13.46], [-8.45, -3.0, 13.86], [-12.17, 0.33, 14.26], [-7.7, -3.85, 15.0], [-6.11, -0.89, 15.44], [-9.64, 0.81, 15.87], [-6.78, -2.83, 15.87], [-4.74, -1.67, 16.94], [-7.27, -0.0, 16.94], [-10.8, 1.7, 17.38], [-8.49, -0.65, 17.81], [-8.7, -4.83, 18.55], [-7.74, -1.5, 18.95], [-6.06, -3.47, 19.35], [-6.99, -2.35, 20.09], [-10.08, 0.61, 20.52], [-8.2, -2.99, 20.97], [-6.03, -1.32, 20.93], [-8.75, -0.14, 22.0], [-11.24, 1.53, 22.05], [-4.62, -2.19, 22.56], [-7.14, -4.38, 22.82], [-8.05, -3.33, 23.66], [-6.93, -0.33, 23.69], [-5.32, -2.2, 24.56], [-6.33, -1.01, 24.99], [-8.95, -3.1, 25.83], [-7.61, -1.43, 25.91], [-9.91, 0.26, 25.72], [-9.27, -0.11, 39.43], [-7.83, 1.38, 39.42], [-2.3, -1.33, 38.47], [-9.18, 2.36, 38.13], [-7.88, -0.33, 36.61], [-7.79, 1.73, 36.65], [-9.18, 2.31, 35.13], [-2.31, -1.38, 34.87], [-7.82, 1.27, 33.88], [-3.67, -0.35, 33.63], [-7.77, 2.31, 32.12], [-2.28, -0.93, 32.12], [-9.29, -0.36, 30.62], [-7.83, 1.26, 30.37], [-2.31, -1.37, 29.35], [-9.18, 2.31, 29.1], [-7.9, -0.36, 27.66], [-7.84, 1.63, 27.61], [-12.08, -0.11, 39.43], [-10.64, 1.38, 39.42], [-5.11, -1.33, 38.47], [-6.59, -2.94, 38.13], [-10.69, -0.33, 36.61], [-10.6, 1.73, 36.65], [-6.59, -2.99, 35.13], [-5.12, -1.38, 34.87], [-10.63, 1.27, 33.88], [-6.48, -0.35, 33.63], [-5.19, -2.99, 32.13], [-5.09, -0.93, 32.13], [-12.1, -0.35, 30.62], [-10.63, 1.26, 30.38], [-5.13, -1.39, 29.42], [-6.59, -3.02, 29.09], [-10.71, -0.21, 27.72], [-10.58, 1.79, 27.67], [-0.85, -0.11, 39.43], [-8.05, -3.92, 39.42], [-7.92, -1.33, 38.47], [-9.4, -2.94, 38.13], [-13.5, -0.33, 36.61], [-8.01, -3.57, 36.65], [-9.4, -2.99, 35.13], [-7.93, -1.38, 34.87], [-8.04, -4.03, 33.88], [-9.29, -0.35, 33.63], [-8.0, -3.0, 32.12], [-7.9, -0.94, 32.13], [-0.86, -0.34, 30.61], [-8.05, -4.04, 30.36], [-7.93, -1.41, 29.38], [-9.42, -3.03, 29.03], [-13.43, -0.32, 27.65], [-7.99, -3.62, 27.64], [-3.65, -0.11, 39.43], [-2.22, 1.38, 39.42], [-10.73, -1.33, 38.47], [-3.56, 2.36, 38.13], [-2.27, -0.33, 36.61], [-2.18, 1.73, 36.65], [-3.56, 2.31, 35.13], [-10.74, -1.38, 34.87], [-2.2, 1.27, 33.88], [-12.1, -0.35, 33.63], [-10.8, -3.0, 32.12], [-10.71, -0.94, 32.13], [-3.67, -0.35, 30.62], [-2.2, 1.26, 30.35], [-10.73, -1.39, 29.39], [-3.55, 2.3, 29.12], [-2.29, -0.32, 27.59], [-2.21, 1.71, 27.49], [-6.46, -0.11, 39.43], [-5.02, 1.38, 39.42], [-4.89, 3.97, 38.47], [-6.37, 2.36, 38.13], [-5.07, -0.33, 36.61], [-4.98, 1.73, 36.65], [-6.37, 2.31, 35.13], [-4.9, 3.92, 34.87], [-5.01, 1.27, 33.88], [-0.86, -0.35, 33.63], [-4.96, 2.31, 32.12], [-4.88, 4.37, 32.13], [-6.48, -0.35, 30.63], [-5.02, 1.26, 30.37], [-4.9, 3.92, 29.38], [-6.39, 2.3, 29.08], [-5.06, -0.17, 27.77], [-4.96, 1.83, 27.71]], "largest_force_eV_per_A": 0.059}, "notes_on_the_results": {"warnings": ["The joined cell has rearranged, moving an atom of O in Sc₂Si₂O₇ by 1.4 Å, and another search could end elsewhere."]}, "run_times": ["structure search with the learned potential PET-MAD and D3 (222 atoms): 820 s on 16 vCPUs (AMD EPYC).", "r²SCAN+rVV10 potentials and edges of a bulk crystal in our DFT code (11 atoms): 5 s on 16 vCPUs (AMD EPYC).", "HSE06 band edges of a bulk crystal in our DFT code (11 atoms): 7 s on 16 vCPUs (AMD EPYC).", "r²SCAN+rVV10 relaxation of a slab in our DFT code, 7 runs (90 to 222 atoms): 57 to 954 s each on 16 vCPUs (AMD EPYC, Intel Xeon).", "r²SCAN+rVV10 single point of a slab in our DFT code, 3 runs (222 atoms): 313 to 355 s each on 60 vCPUs (Intel Xeon).", "r²SCAN+rVV10 single point of a slab in our DFT code, 4 runs (90 to 132 atoms): 73 to 122 s each on 16 vCPUs (AMD EPYC)."]}